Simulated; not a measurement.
{"formula": "CaTiSe3", "space_group": "P6_3/mmc", "property": "orbital make-up of the electronic states", "method": {"name": "r²SCAN+rVV10, with Löwdin's projections of the states", "program": "our DFT code", "known_error": "In our tests on 61 crystals, our DFT code and VASP agreed within 0.05 eV on a centre and 1 point on a share nine times in ten, but another choice of orbitals often changes a share by 10 to 60% of itself, and typically moves a centre by 0.1 eV, or by 0.3 for an early metal's d and 0.7 for a metal's p."}, "notes": ["Our DFT code projects the states on free atoms' orbitals, made orthogonal by Löwdin's method, and our own script averages over energy, so counts and shares are approximate.", "A shell's centre is the mean energy of the middle 80% of its filled states, over all its element's atoms, and its marks are the means around their 10% and 90% points. Its count includes its share of the bonds, so a formally empty shell has one too.", "Energies are from the Fermi level, and states are counted down to −17 eV. A shell may have gaps between its marks, so its centre is a mean and needn't be a level. Weight in a distant band can pull a mark far out, and the centre too.", "Densities of states are of both spins, and are converged to about 5%, except beside narrow peaks and in dips. Those at the Fermi level are averaged over about 0.1 eV, so beside a steep edge they take in its tail.", "The rest of the states lies in shells that aren't named, such as most elements' outer s, or in no orbital, as between the atoms. Most metals' empty p shells aren't projected on, so their neighbours' counts and shares take in part of that weight.", "The empty d shell of Ca is projected on for the shares, and not for the counts.", "The d shell of Ca is wide enough to take in part of the neighbours' states, so its weight at the Fermi level can be too high.", "These states are calculated without spin–orbit coupling, which would split Se 4p."], "structure": {"cell": {"a": 6.81, "c": 5.896}, "sites": [["Ca", "2c", "1/3", "2/3", 0.25], ["Ti", "2a", 0, 0, 0], ["Se", "6h", 0.8253, 0.6506, 0.25]], "relaxed_in": "r²SCAN+rVV10", "starting_structure": "a guess, made by putting other elements into another crystal's structure, and relaxing or resizing it with learned potentials"}, "values": {"filled_shells": {"Ti 3d": {"electrons_per_atom": 2.7, "centre_eV": -2.89, "lower_mark_eV": null, "upper_mark_eV": -1.0}, "Se 4p": {"electrons_per_atom": 4.8, "centre_eV": -2.84, "lower_mark_eV": -4.7, "upper_mark_eV": -0.7}}, "states_at_the_fermi_level_per_eV_per_atom": 0.3, "mean_states_per_eV_per_atom_in_ranges_from_the_fermi_level": {"−1.5 to 0 eV": 0.51, "−0.3 to 0 eV": 0.41, "0 to 0.3 eV": 0.21, "0 to 1.5 eV": 0.56}, "shares_at_the_fermi_level_percent": {"Se 4p": 67, "Ti 3d": 27, "Ca 3d": 3, "the rest": 3}, "states_at_the_fermi_level_per_eV_per_atom_of_its_element": {"Ca 3d": 0.039, "Ti 3d": 0.41, "Se 4p": 0.34}}, "ground_state": {"method": "r²SCAN+rVV10", "program": "our DFT code", "energy_above_hull_meV_per_atom": 290, "magnetic_order": "none"}, "notes_on_the_results": {"notes": ["Part of Ti 3d lies far down, among the s bands, which pull its lower mark down to −7.2 eV, so that isn't given as a value.", "Within 1.5 eV of the Fermi level the density of states, per eV and atom and averaged over about 0.1 eV, is highest (1.95) at +1.30 eV. It stays above half of that from +1.12 to +1.48 eV. Within 1.5 eV of the Fermi level it is lowest (0.15) at +0.50 eV."]}, "run_times": {"this_property": ["Our DFT code, r²SCAN+rVV10 single point with density of states, 2 runs (10 atoms, 6×6×6 k-mesh, 11×11×11 k-mesh for the density of states): 14 to 17 s each on 16 vCPUs (AMD EPYC).", "Of these, the runs added for the analysis of the shells (methods run: r²SCAN+rVV10) used 3.7 vCPU-minutes.", "Of these, the runs added for the analysis of the Fermi level (methods run: r²SCAN+rVV10) used 4.5 vCPU-minutes.", "A calculation may also rest on runs that weren't added for it."]}}